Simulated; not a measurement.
{"series": "Paramagnetic pairs with Se on a site of As in zinc-blende GaAs, at the charge +1", "what_changes": "its partner (a small v is a vacancy)", "about": "These values are gathered from the members' own records, and the series may have further members that aren't given here. A pair of members is compared in the methods that have both. The methods disagree on it if two put it in opposite orders, each by more than any stated margin, and it's otherwise too close to tell if one is within that margin. Signs are counted likewise. A percentage is null where the mean size is within the margin. Agreement between methods doesn't show that they're right.", "quantities": [{"quantity": "the principal hyperfine coupling of ⁷⁵As, for the shell and along the axis where it's largest in HSE06, in MHz", "methods_and_checks": ["These are calculated by DFT in VASP, in HSE06, a dielectric-dependent PBE0, r²SCAN and PBEsol, all at HSE06's static structure, with no spin–orbit coupling. Even in the hybrids, a small isotropic part can be off by tens of per cent or more for that reason, as each record's tests on radicals show. Each cell has one k-point. For the same spin density a coupling goes as 1/S. Against measured couplings, HSE06's median error in size was 7% for nuclei other than transition-metal guests' own, which passed our check, and 39% for those, which missed it: d³ and d⁵ ions were too small, and the d⁷ and d⁸ ions of Co, Ni and Cu too large."], "members": [{"member": "Ga_As, S = 1", "note": "another state is close", "HSE06": 44.7, "DD-PBE0": 40.4, "r²SCAN": 49.4, "PBEsol": 39.4}, {"member": "H_i, S = 1/2", "note": "never the lowest charge", "HSE06": 42.9, "DD-PBE0": 39.9, "r²SCAN": 50.3, "PBEsol": 39.8}, {"member": "O_As, S = 1/2", "note": "never the lowest charge", "HSE06": 169.0, "DD-PBE0": 151.0, "r²SCAN": 169.0, "PBEsol": 136.0}], "agreement": {"margin": 1.0, "all methods": {"on_each_member's_sign": {"agree": 3, "disagree": 0}, "on_each_pair's_order": {"agree": 2, "disagree": 0, "too_close_to_tell": 1}}, "DD-PBE0 against HSE06": {"on_each_member's_sign": {"agree": 3, "disagree": 0}, "on_each_pair's_order": {"agree": 2, "disagree": 0, "too_close_to_tell": 1}, "mean_difference": -8.43, "mean_absolute_difference_as_percent_of_the_mean_size": 9.9, "mean_absolute_difference_in_changes_between_members_as_percent_of_their_mean_size": 11.9}, "r²SCAN against HSE06": {"on_each_member's_sign": {"agree": 3, "disagree": 0}, "on_each_pair's_order": {"agree": 2, "disagree": 0, "too_close_to_tell": 1}, "mean_difference": 4.03, "mean_absolute_difference_as_percent_of_the_mean_size": 4.7, "mean_absolute_difference_in_changes_between_members_as_percent_of_their_mean_size": 5.9}, "PBEsol against HSE06": {"on_each_member's_sign": {"agree": 3, "disagree": 0}, "on_each_pair's_order": {"agree": 2, "disagree": 0, "too_close_to_tell": 1}, "mean_difference": -13.8, "mean_absolute_difference_as_percent_of_the_mean_size": 16.1, "mean_absolute_difference_in_changes_between_members_as_percent_of_their_mean_size": 23.7}}}, {"quantity": "the principal hyperfine coupling of ⁶⁹Ga, for the shell and along the axis where it's largest in HSE06, in MHz", "methods_and_checks": ["These are calculated by DFT in VASP, in HSE06, a dielectric-dependent PBE0, r²SCAN and PBEsol, all at HSE06's static structure, with no spin–orbit coupling. Even in the hybrids, a small isotropic part can be off by tens of per cent or more for that reason, as each record's tests on radicals show. Each cell has one k-point. For the same spin density a coupling goes as 1/S. Against measured couplings, HSE06's median error in size was 7% for nuclei other than transition-metal guests' own, which passed our check, and 39% for those, which missed it: d³ and d⁵ ions were too small, and the d⁷ and d⁸ ions of Co, Ni and Cu too large."], "members": [{"member": "Ga_As, S = 1", "note": "another state is close", "HSE06": 190.0, "DD-PBE0": 171.0, "r²SCAN": 171.0, "PBEsol": 162.0}, {"member": "H_i, S = 1/2", "note": "never the lowest charge", "HSE06": 513.0, "DD-PBE0": 487.0, "r²SCAN": 507.0, "PBEsol": 488.0}, {"member": "O_As, S = 1/2", "note": "never the lowest charge", "HSE06": 2619.0, "DD-PBE0": 2312.0, "r²SCAN": 2519.0, "PBEsol": 2012.0}], "agreement": {"margin": 1.0, "all methods": {"on_each_member's_sign": {"agree": 3, "disagree": 0}, "on_each_pair's_order": {"agree": 3, "disagree": 0}}, "DD-PBE0 against HSE06": {"on_each_member's_sign": {"agree": 3, "disagree": 0}, "on_each_pair's_order": {"agree": 3, "disagree": 0}, "mean_difference": -117.0, "mean_absolute_difference_as_percent_of_the_mean_size": 10.6, "mean_absolute_difference_in_changes_between_members_as_percent_of_their_mean_size": 11.9}, "r²SCAN against HSE06": {"on_each_member's_sign": {"agree": 3, "disagree": 0}, "on_each_pair's_order": {"agree": 3, "disagree": 0}, "mean_difference": -41.7, "mean_absolute_difference_as_percent_of_the_mean_size": 3.8, "mean_absolute_difference_in_changes_between_members_as_percent_of_their_mean_size": 3.9}, "PBEsol against HSE06": {"on_each_member's_sign": {"agree": 3, "disagree": 0}, "on_each_pair's_order": {"agree": 3, "disagree": 0}, "mean_difference": -220.0, "mean_absolute_difference_as_percent_of_the_mean_size": 19.9, "mean_absolute_difference_in_changes_between_members_as_percent_of_their_mean_size": 24.0}}}]}